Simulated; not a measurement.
{"film": "amorphous Ga–Zn oxide (Ga:Zn = 2:1)", "defect": "one Cl in place of an O", "series": "Cl atoms in place of O in amorphous Ga–Zn oxide (Ga:Zn = 2:1), from site to site", "method": "Plane-wave PAW DFT in our DFT code, at the one k-point (¼, ¼, ¼) and at the film's own fixed lattice. r²SCAN found the structures, with the middle of a smooth cutoff at 330 eV in the searches and then at 540 eV. HSE06, DD-PBE0 and HISS are single points at those structures, at 510 eV. DD-PBE0 has 1/ε∞ = 0.313 of exact exchange, by the film's calculated ε∞, and HISS is a double range-separated hybrid. An even number of electrons was relaxed without spin, and then tested for a lower magnetic state in r²SCAN, but not in the hybrids. \"HSE06, relaxed\" is no single point, but has each structure converged again in HSE06. At each charge DFT relaxed starting structures about the site. Where a first round of those gave a form of the wanted sort, with an even number of electrons, a learned potential proposed more. The lowest form of that sort was taken, which needn't be the lowest in the cell. Where hops were searched, it then settled, step by step, into any lower minimum that it reaches with its charge kept, either over less than 0.2 eV or, if that minimum is no hop away, by a way no higher than its lowest hop. The film wasn't annealed about it. At +1 it's the ion Cl⁻ at the chosen O's site, or within 2.5 Å of it. At −1, r²SCAN searched for a form that traps two further electrons on metals, of which one lies within 4.2 Å of that site or of the ion. Where there is none, or the level (+1/−1) lies over the conduction edge, it's a shallow donor as far as this search shows, and any such trap is at most metastable. Its starts had the ion at or beside its site, so that form and level are for an ion that has had no time to diffuse away. Parting into a neutral vacancy and a distant ion is often lower, and is estimated apart, where both were calculated. That adds the vacancy's formation energy to that of the added ion that is its cell's lowest in r²SCAN, with no interaction or barrier. Charge 0 wasn't searched, since all three traps of one electron that we tested gave it to the band in a larger cell. A hop moves the defect by over 1.5 Å, or changes which anions are bonded to each other. It keeps its charge all the way, and in r²SCAN has a barrier back of at least 0.15 eV. Ways on which the charge leaves for a band weren't aimed at, and don't count. A move of under 2.5 Å counts only if the ion both loses a metal and gains one. Changing places with an O was hardly searched. A hop may only cross the void that it's in, and leaving that can take several times as much, so the lowest doesn't show how mobile it is. Its hops were aimed at places between the film's atoms. Most leave its own site vacant, though an O may move in. Those by way of a second vacancy, which may be far lower, weren't searched. A hop's barrier is r²SCAN's highest saddle over the start, with no zero-point energy or correction for images. Where it has several, those within 0.1 eV of that one were tested too, and some lower ones, as where its prefactor is large. Its rate adds the waiting time over any of them that lengthens the wait by a quarter or more in some method. An untested one may still be the slowest. A rate is along that one way, and counts no time in any minimum but the start. A hop's end may fall further. A single hop may be undone, so these aren't the activation energies of diffusion. Climbing-image nudged elastic bands (NEBs) ran towards the likeliest neighbouring minima. A saddle was sought at each hump, and any that converged was relaxed down both sides, until saddles, or NEBs with no hump, joined the two ends, or a few rounds had run. The lowest hops found are given, with each sort of end in turn. Rates are from harmonic transition-state theory with quantum modes and no thermal expansion, times Skodje and Truhlar's tunnelling factor for a parabolic barrier. A prefactor is one saddle's rate divided by exp(−barrier/kT), so it includes the zero-point energy, which the barrier leaves out. Every method's rate has r²SCAN's prefactor, in which any other mode within 15 cm⁻¹ of zero counts as 15. The modes are the whole cell's, at the lower cutoff. Structures and charges are r²SCAN's. A way that was still unjoined after a few rounds of NEBs was dropped, unless those put it under every joined hop, in which case more were run. In, Ga and Zn count as bonded to O, F or N within 2.65, 2.35 and 2.5 Å, and to Cl within 0.35 more. Two anions are bonded within 2.1 Å, or 2.3 with Cl. A metal's count of O leaves out an added O₂. Its bond to O is broken or made if it passes that length by 0.15 Å on both sides.", "film's_making": "The film is modelled by 8 cubic, periodic and stoichiometric cells of 168 atoms, with no surface and no hydrogen of their own. A learned potential cooled each from a melt, at 10 K/ps from 1,900 to 700 K, at no pressure. r²SCAN relaxed the cells to zero pressure, though a cube keeps a shear stress of about 1 GPa, and aged them: it put a vacancy (neutral, and +2) or a proton at each O, or a hydride beside each metal atom, relaxed, undid that and relaxed again, and kept any form that was over 0.04 eV lower with no O–O or metal–metal bond. A wider search can still find lower ones. A sputtered or ALD film isn't made so, and its structure may differ.", "known_errors": "At 14 sites of seven such defects in two compositions, r²SCAN's search was repeated with about twice the starts and paths. Two, of F and Cl in an O's place, found lower starts and hadn't ended. Of the others' 14 lowest barriers, eight stayed within 0.05 eV, and six fell, by 3 to 23%, so a lower hop is often missed. Converged again in cells four times as large, in r²SCAN at the lower cutoff, 13 barriers moved by 0.06 eV (root mean square; 4% of their mean), and one of them by about 20%. Another, which moves 26 atoms, didn't converge there. At the same structures, 94 r²SCAN barriers, none of them O₂'s, differed in VASP by 0.05 eV (root mean square; 4% of their mean), and the oxide ion's by 9%. Against the RPA at the same structures, 131 barriers of F, Cl, N₂ and the oxide ion differed by 8% in r²SCAN, 4% in HSE06, 5% in DD-PBE0 and 14% in HISS (root mean squares, over their mean of 1.3 eV). These defects' prefactors weren't tested, and nor was the harmonic approximation.", "lab_check": "We know of no measured barrier or rate that is surely this defect's, so these values are unchecked.", "cell": {"atoms": "Ga48 Zn24 O96", "side_Å": 12.84, "film's_density_g/cm³": 5.08}, "site": "cell 6, site 79 (Ga3), an O that was chosen at random, apart from its cell's others", "charges": [{"charge": "+1", "start": {"it_is": "a chloride ion", "its_anions": [{"atom": "Cl", "its_metals_(and_how_many_O_each_has)": "Ga at 2.25 Å (3 O), Ga at 2.46 Å (3 O)", "Bader_charge_e": -0.62}]}, "search": "18 relaxations at neighbouring places, 10 NEBs and 11 saddles, some of which may be the same", "hops": [{"hop": "Cl moves to another place", "its_move_Å": 2.39, "its_metals": {"kept": "Ga", "lost": "Ga", "gained": "GaZn"}, "from_its_site_at_the_start_and_the_end_Å": [0.4, 2.6], "an_O_ends_within_1_Å_of_where_it_was": false, "saddles_on_the_way": 5, "film's_change": {"furthest_move": "O by 3.56 Å", "move_over_0.5_Å": "7 O, 1 Cl, 3 Ga and 2 Zn", "bonds_broken": "2 Ga–O and 4 Zn–O", "bonds_made": "5 Ga–O and 1 Zn–O"}, "saddle": {"its_unstable_mode_moves_most": "O", "its_anions": [{"atom": "Cl", "its_metals_(and_how_many_O_each_has)": "Ga at 2.29 Å (3 O), Ga at 2.43 Å (3 O), Ga at 2.62 Å (5 O)", "Bader_charge_e": -0.61}], "moving_O's_metals": "Ga at 1.93 Å (5 O), Ga at 2.03 Å (5 O), Zn at 2.25 Å (4 O)", "atoms_within_3.5_Å_of_the_moving_O_xyz": "O 0.00 0.00 0.00; Ga -0.30 -0.32 -1.88; Ga 2.01 -0.22 -0.10; Zn 0.32 2.17 -0.50; Ga -1.70 -0.57 1.60; O 1.56 -0.77 -1.83; O -1.66 1.01 -1.82; O -0.89 0.79 2.42; O 2.16 0.24 1.82; O 2.39 1.88 -0.28; Ga 0.81 0.26 3.05; Cl 1.55 -2.74 0.48; O -3.17 -0.13 0.59; O 0.01 3.10 1.07; O -1.00 -1.96 -2.43; Ga -3.00 1.34 -0.57", "imaginary_wavenumber_cm⁻¹": 128}, "end": {"it_is": "a chloride ion", "its_anions": [{"atom": "Cl", "its_metals_(and_how_many_O_each_has)": "Ga at 2.35 Å (3 O), Ga at 2.47 Å (3 O), Zn at 2.55 Å (3 O)", "Bader_charge_e": -0.65}]}, "end_over_the_start_eV": {"r²SCAN": 1.65, "HSE06": 1.79, "DD-PBE0": 1.89, "HISS": 2.1, "HSE06, relaxed": 1.79}, "barrier_eV": {"r²SCAN": 2.54, "HSE06": 2.72, "DD-PBE0": 2.84, "HISS": 3.1, "HSE06, relaxed": 2.72}, "barrier's_range_across_methods": {"eV": 0.56, "percent_of_their_mean": 20}, "repeats": [{"method": "Exact exchange with RPA correlation in our DFT code, on r²SCAN's orbitals, with a screening cutoff of 200 eV and at the same k-point and structures. The program warns of so coarse a mesh, but in one InGaZnO₄ cell a 2×2×2 one moved a level and two barriers of vacancies or H by under 0.01 eV (about 1% of a barrier).", "barrier_eV": 2.71}], "zero-point_change_eV": -0.09, "other_saddles_that_slow_it": [{"over_r²SCAN's_highest_eV": {"r²SCAN": -0.06, "HSE06": -0.04, "DD-PBE0": -0.06, "HISS": -0.04}, "imaginary_wavenumber_cm⁻¹": 52, "zero-point_change_eV": -0.09, "prefactor_THz": {"100 °C": 130.0, "250 °C": 86.0, "400 °C": 73.0}}], "rates": {"100 °C": {"prefactor_THz": 240.0, "log10_of_the_rate_per_second": {"r²SCAN": -20.1, "HSE06": -22.5, "DD-PBE0": -24.2, "HISS": -27.7, "HSE06, relaxed": -22.5}, "range_in_decades": 7.6}, "250 °C": {"prefactor_THz": 160.0, "log10_of_the_rate_per_second": {"r²SCAN": -10.5, "HSE06": -12.2, "DD-PBE0": -13.4, "HISS": -15.9, "HSE06, relaxed": -12.2}, "range_in_decades": 5.5}, "400 °C": {"prefactor_THz": 140.0, "log10_of_the_rate_per_second": {"r²SCAN": -5.1, "HSE06": -6.5, "DD-PBE0": -7.4, "HISS": -9.4, "HSE06, relaxed": -6.5}, "range_in_decades": 4.3}}, "notes": ["Its rates count the other saddle given too, while the barrier and the prefactor beside them are those of r²SCAN's highest alone. A height over it is from single points at both saddles, as the search left them, with spin tested only at a narrow gap. Relaxed HSE06 takes HSE06's.", "Much of the cell rearranges on the way, so its barrier and prefactor may depend strongly on the cell's size."]}], "barriers_of_the_other_hops_that_were_found,_in_r²SCAN_at_the_lower_cutoff_eV": [2.73, 2.86, 3.51]}], "note_on_the_runs": "A run of rough relaxations has up to four, with the time of all and the steps of the longest.", "run_times": ["rough r²SCAN relaxations of a search, in our DFT code, 5 runs (168 atoms): 455 to 1,343 s each on 4 vCPUs (AMD EPYC, Intel Xeon).", "rough r²SCAN bands, with their saddles and descents, in our DFT code, 10 runs (168 atoms): 408 to 2,776 s each on 4 vCPUs (AMD EPYC, AMD EPYC 9755, Intel Xeon).", "r²SCAN saddle search and single point, in our DFT code (168 atoms): 188 s on 8 vCPUs (AMD EPYC).", "single points in HSE06, DD-PBE0, HISS, with the search for lower states, in our DFT code, 2 runs (168 atoms): 38 s each on one H100.", "HSE06 saddle search and single point, in our DFT code (168 atoms): 33 s on one H100.", "r²SCAN relaxation and single point, in our DFT code (168 atoms): 167 s on 8 vCPUs (AMD EPYC).", "HSE06 relaxation and single point, in our DFT code (168 atoms): 21 s on one H100.", "the whole cell's rough r²SCAN force constants, by finite differences, in our DFT code, 3 runs (168 atoms): 161 to 170 s each on one H100.", "single point with r²SCAN, then the RPA, in our DFT code, 2 runs (168 atoms): 87 to 88 s each on one H100.", "single points in r²SCAN, HSE06, DD-PBE0, HISS, with the search for lower states, in our DFT code, 2 runs (168 atoms): 45 to 55 s each on one H100."]}